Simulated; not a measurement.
{"property": "nucleation of a metal on a surface: a small cluster, flat against heaped", "metal": "Ta", "atoms": 3, "substrate": "bare Si(100), with buckled dimers (p(2×2))", "series": ["Ta clusters on bare Si(100), with buckled dimers (p(2×2)), by the number of atoms", "Clusters of 3 atoms on bare Si(100), with buckled dimers (p(2×2)), by the metal", "Clusters of 3 Ta atoms, by the substrate"], "slab": "The slab was cut from the bulk crystal, with 7 atomic layers and an H-capped back. The lowest 2 layers and their H are held. Its cell has 72 atoms. The p(2×2) buckling stands in for the real face's closely related c(4×2).", "method": "Plane-wave PAW DFT, with a dipole correction, a 2×2 k-mesh shifted off Γ and 0.03 eV of Gaussian smearing, from which the energies are extrapolated to none. r²SCAN+rVV10 (cutoff 510 eV) chose the structures. PBEsol (510 eV) and rev-vdW-DF2 (510 eV) relaxed those again wherever they give a value, with no wider search. All are on r²SCAN+rVV10's lattice. In the DFT code each final energy had a search for lower electronic states with collinear spins, which doesn't try every magnetic order. There is no spin–orbit, zero-point or thermal term, and no vibrations were calculated. The free atom is in each method's lowest state, which needn't be the real atom's.", "search": "The learned potentials PET-MAD-S v1.6.0 and PET-OMat-S v1.0.0 (with D3) and a third one relaxed 370 random, grown and altered starts, and any that split or came within 4.3 Å of its periodic image was dropped. r²SCAN+rVV10 at 450 eV on a 1×1 k-mesh shifted off Γ began to relax 21 of their low structures, and went on with 6, of which 4 had the full settings. A potential also chose some of the relaxations' steps, but every structure here ends on DFT's own forces (at most 0.06 eV/Å, or 0.08 in the other relaxed methods). In rev-vdW-DF2 the lone adatom is a lower one, at another site or spin than the one that is printed, from a separate search for its diffusion in the same cell. The clusters had no such search, so that is left out of the agreement on the binding's sign.", "definitions": "A cluster is heaped if an atom sits on top of others, or stands over 1.2 Å above one and clearly further from the slab, so an upright one counts. Any other is called flat, and can be tilted, puckered or even three-dimensional. Either may be a saddle. One under which a bond of the slab has parted counts apart, as reacted. Reactions, alloying and defects weren't searched for. But for their difference, the energies are of the lower of flat and heaped, and a positive binding is a gain.", "known_errors": "This method missed our own marks against measurements. In r²SCAN+rVV10, dimers' binding on metals had a median error of 47% (0.09 eV; always guessing the measured median gives 34%), too strong in 6 of 14, with the right sign in 10 of 11 changes over 0.1 eV. Lone atoms' binding, nearly all on metals, had a median error of 26% (0.53 eV; always guessing the measured median gives 15%), too strong in 21 of 26, with the right sign in 48 of 62 changes over 0.1 eV. Whether the flat cluster of six is the lower gave the observed wetting in 50 of 59 pairs, and wrongly said 'wets' in 9 and 'does not wet' in 0, while guessing that metals alone are wetted gets 50. No nitride, silica or passivated face was among these. A search of twice the effort from another seed, on 25 random pairs of this sort, ended over 0.1 eV lower for 8 of 129 structures and as much higher for 1 (by at most 1.2 eV, or 11% of that one's binding against free atoms). It found 6 forms that the first hadn't, and missed 3. With a denser mesh (and a metal one layer thicker) or a wider sheet, the binding per atom of 12 clusters of four against free atoms moved by at most 0.09 eV (2%). Heaped less flat moved by at most 0.11 eV (10% of its mean size), but for one case whose new search missed the lowest heap, by 2.0 eV.", "doubts": ["Some of these results are doubtful; see the notes after them."], "note": "Its flat form's atoms differ in height by 1.8 Å, so that form isn't a level layer.", "energies_eV": {"heaped less flat, for the whole cluster (positive if flat is lower)": {"r²SCAN+rVV10": 1.78, "PBEsol": 1.09, "rev-vdW-DF2": 1.47}, "binding per atom, against lone adatoms": {"r²SCAN+rVV10": 0.11, "PBEsol": -0.05, "rev-vdW-DF2": 0.14}, "binding of the last atom, against a lone adatom": {"r²SCAN+rVV10": 0.72, "PBEsol": 0.59, "rev-vdW-DF2": 0.95}, "energy per atom over the bulk metal": {"r²SCAN+rVV10": 1.33, "PBEsol": 1.41, "rev-vdW-DF2": 1.41}, "binding per atom, against free atoms": {"r²SCAN+rVV10": 6.97, "PBEsol": 7.52, "rev-vdW-DF2": 6.85}}, "agreement_on_the_sign": {"heaped less flat, for the whole cluster (positive if flat is lower)": "all 3 methods agree", "binding per atom, against lone adatoms": "the methods disagree"}, "reacted_over_the_lowest_intact_in_r²SCAN+rVV10_eV": -0.42, "structures_in_r²SCAN+rVV10": {"surface_cell_ang": [[10.87, 0.0], [0.0, 10.87]], "flat": {"shape": "planar", "raised_atoms": 0, "distances_between_neighbours_ang": [2.62, 2.63, 2.66], "each_atom's_nearest_in_the_slab_ang": ["Si 2.54, Si 2.57, Si 2.57", "Si 2.55, Si 2.65, Si 2.66, Si 2.85, Si 2.85", "Si 2.53, Si 2.56, Si 2.57"], "heights_over_the_clean_slab's_highest_atom_but_H_ang": [0.85, -0.93, 0.85], "largest_move_of_a_slab_atom_but_H_ang": 0.88, "bader_charge_e": 1.96, "atoms'_Hirshfeld_moments_muB": [0.4, 0.0, 0.4], "moment_of_the_cell_muB": -1.0, "highest_filled_and_lowest_empty_level_on_the_mesh_from_the_vacuum_eV": [-4.67, -4.17], "binding_within_the_cluster_lifted_off_and_frozen_eV": 8.65, "binding_of_that_frozen_cluster_to_the_slab_eV": 12.26, "distance_to_its_periodic_image_ang": 9.1, "atoms_from_its_middle_ang": ["Ta -0.61 1.27 0.59", "Ta -0.66 -0.66 -1.18", "Ta 1.27 -0.61 0.59"], "nearest_slab_atoms_ang": ["Si 0.95 -2.89 -0.46", "Si -2.90 0.96 -0.46", "Si 0.37 0.37 -3.28", "Si 1.88 -0.99 -1.87", "Si -0.98 1.88 -1.87", "Si 3.57 -0.01 -0.40", "Si 0.00 3.56 -0.40", "Si -2.38 -2.38 -2.98", "Si -3.78 -0.89 -1.72", "Si -0.89 -3.78 -1.72", "Si -1.05 -1.05 -4.48"]}, "heaped": {"shape": "planar", "raised_atoms": 1, "distances_between_neighbours_ang": [2.6, 2.63, 3.22], "each_atom's_nearest_in_the_slab_ang": ["Si 2.45, Si 2.60, Si 2.61, Si 2.70", "Si 2.56, Si 2.59, Si 2.70, Si 2.71, Si 2.83, Si 2.83", "Si 2.58, Si 2.70, Si 2.74"], "heights_over_the_clean_slab's_highest_atom_but_H_ang": [0.69, -1.23, 0.65], "largest_move_of_a_slab_atom_but_H_ang": 0.91, "bader_charge_e": 1.98, "atoms'_Hirshfeld_moments_muB": [0.6, -0.1, -0.2], "moment_of_the_cell_muB": 1.0, "highest_filled_and_lowest_empty_level_on_the_mesh_from_the_vacuum_eV": [-4.51, -4.17], "binding_within_the_cluster_lifted_off_and_frozen_eV": 7.31, "binding_of_that_frozen_cluster_to_the_slab_eV": 11.82, "distance_to_its_periodic_image_ang": 8.5, "atoms_from_its_middle_ang": ["Ta -1.63 -0.03 0.65", "Ta 0.81 -0.88 -1.27", "Ta 0.82 0.92 0.61"], "nearest_slab_atoms_ang": ["Si -0.91 1.01 -1.45", "Si 1.24 1.87 -1.74", "Si 2.43 0.17 -2.98", "Si -1.98 -1.18 -1.65", "Si -2.63 2.19 -0.27", "Si -3.61 -1.77 0.07", "Si 2.53 -2.65 -0.17", "Si -0.51 -2.59 -2.90", "Si 1.75 3.43 0.04", "Si 0.87 -1.15 -4.23", "Si 3.81 -1.10 -1.51", "Si 0.93 -3.89 -1.52"]}, "reacted": {"shape": "planar", "distances_between_neighbours_ang": [2.67, 2.67, 3.06], "each_atom's_nearest_in_the_slab_ang": ["Si 2.47, Si 2.47, Si 2.65, Si 2.65, Si 2.65, Si 2.65", "Si 2.61, Si 2.62, Si 2.68, Si 2.71, Si 2.72, Si 2.80", "Si 2.61, Si 2.62, Si 2.68, Si 2.71, Si 2.72, Si 2.80"], "heights_over_the_clean_slab's_highest_atom_but_H_ang": [-1.8, 0.38, 0.38], "slab_bonds_parted": {"Si–Si": 2}, "largest_move_of_a_slab_atom_but_H_ang": 1.79, "atoms'_Hirshfeld_moments_muB": [0.0, 0.6, 0.6], "moment_of_the_cell_muB": 1.0, "highest_filled_and_lowest_empty_level_on_the_mesh_from_the_vacuum_eV": [-4.71, -4.44], "distance_to_its_periodic_image_ang": 9.0, "atoms_from_its_middle_ang": ["Ta -0.01 0.01 -1.46", "Ta 1.09 1.08 0.73", "Ta -1.08 -1.09 0.73"], "nearest_slab_atoms_ang": ["Si -1.45 -1.38 -2.90", "Si 1.38 1.45 -2.90", "Si 3.52 1.86 0.17", "Si -1.86 -3.52 0.17", "Si -3.54 -1.80 0.17", "Si 1.80 3.54 0.17", "Si -0.14 -2.62 -1.26", "Si 2.62 0.14 -1.26", "Si 0.05 2.65 -1.23", "Si -2.65 -0.05 -1.23", "Si 1.56 -1.55 0.30", "Si -0.03 0.03 -4.19", "Si -1.62 1.62 0.30"]}}, "lone_adatom": {"binding_against_the_free_atom_eV": {"r²SCAN+rVV10": 6.87, "PBEsol": 7.57, "rev-vdW-DF2": 6.7}, "in_r²SCAN+rVV10": {"each_atom's_nearest_in_the_slab_ang": ["Si 2.42, Si 2.43, Si 2.43, Si 2.44, Si 2.48, Si 2.48"], "heights_over_the_clean_slab's_highest_atom_but_H_ang": [-0.09], "largest_move_of_a_slab_atom_but_H_ang": 0.68, "bader_charge_e": 0.89, "atoms'_Hirshfeld_moments_muB": [0.0], "moment_of_the_cell_muB": 1.0, "highest_filled_and_lowest_empty_level_on_the_mesh_from_the_vacuum_eV": [-5.09, -4.58]}}, "free_atom's_unpaired_electrons": {"r²SCAN+rVV10": 3.0, "PBEsol": 3.0, "rev-vdW-DF2": 3.0, "HSE06+D3(BJ)": 3.0}, "bulk_metal_cohesive_energy_eV": {"r²SCAN+rVV10": 8.3, "PBEsol": 8.93, "rev-vdW-DF2": 8.26}, "clean_slab_in_r²SCAN+rVV10": {"band_edges_from_the_vacuum_on_a_2x2_mesh_through_Gamma_eV": [-5.36, -4.98]}, "other_runs": "Those of the lone adatom, the clean slab and the other references are in this pair's record of two atoms, and each smaller cluster's in its own.", "notes_on_the_results": {"doubts": ["Under the lone adatom, a slab atom over 4.5 Å away moved by 0.4 Å, so its energy may include a change of the surface itself.", "Under the flat cluster of 2, a slab atom over 4.5 Å away moved by 0.4 Å, so its energy may include a change of the surface itself.", "An atom of the flat cluster lies 0.9 Å below the slab's highest atom but H, and so in the surface or a hollow of it.", "An atom of the heaped cluster lies 1.2 Å below the slab's highest atom but H, and so in the surface or a hollow of it.", "The lone adatom is only metastable. A separate search found one that stretches or opens a bond of the surface, and is more strongly bound by 0.70 eV in PBEsol (8% of its binding), 0.77 eV in r²SCAN+rVV10 (10% of its binding) and 0.69 eV in rev-vdW-DF2 (9% of its binding).", "With 2 and 3 Ta a reacted structure lies lower in r²SCAN+rVV10, so the intact ones that the energies use are only metastable.", "The program questioned the state or energy of the lone adatom in HSE06+D3(BJ) (dispersion_reference_change) and the clean slab in HSE06+D3(BJ) (dispersion_reference_change)."]}, "run_times": ["relaxations with a learned potential, and not DFT, 4 runs (75 atoms): 1 to 14 s each on one shared H100.", "search for a cluster's structures on the learned potential PET-MAD-S v1.6.0 (75 atoms): 359 s on 8 vCPUs (Intel Xeon).", "search for a cluster's structures on the learned potential PET-OMat-S v1.0.0 (75 atoms): 483 s on 8 vCPUs (AMD EPYC).", "r²SCAN+rVV10 points of a first look at a cluster, in the DFT code, 12 runs (75 atoms): 111 to 273 s each on 8 vCPUs (AMD EPYC, AMD EPYC 9755, Intel Xeon).", "r²SCAN+rVV10 points of a first look at a cluster (first steps chosen on PET-MAD-S v1.6.0, corrected to them), in the DFT code, 4 runs (75 atoms): 116 to 314 s each on 8 vCPUs (AMD EPYC, AMD EPYC 9755).", "r²SCAN+rVV10 points of a first look at a cluster (first steps chosen on PET-OMat-S v1.0.0, corrected to them), in the DFT code, 5 runs (75 atoms): 134 to 505 s each on 8 vCPUs (AMD EPYC, AMD EPYC 9755, Intel Xeon).", "r²SCAN+rVV10 points that relax a cluster, in the DFT code, 4 runs (75 atoms): 56 to 211 s each on 8 vCPUs (AMD EPYC, AMD EPYC 9755).", "r²SCAN+rVV10 points that relax a cluster (first steps chosen on PET-OMat-S v1.0.0, corrected to them), in the DFT code (75 atoms): 542 s on 8 vCPUs (Intel Xeon).", "r²SCAN+rVV10 points that relax a cluster (first steps chosen on PET-MAD-S v1.6.0, corrected to them), in the DFT code (75 atoms): 119 s on 8 vCPUs (AMD EPYC).", "r²SCAN+rVV10 points that relax a cluster, with the search for lower states, in the DFT code, 3 runs (75 atoms): 267 to 378 s each on 16 vCPUs (AMD EPYC).", "r²SCAN+rVV10 points that relax a cluster, with the search for lower states (first steps chosen on PET-MAD-S v1.6.0, corrected to them), in the DFT code (75 atoms): 409 s on 16 vCPUs (Intel Xeon).", "PBEsol points that relax a cluster, with the search for lower states, in the DFT code, 2 runs (75 atoms): 252 to 361 s each on 16 vCPUs (AMD EPYC, Intel Xeon).", "rev-vdW-DF2 points that relax a cluster, with the search for lower states, in the DFT code, 2 runs (75 atoms): 193 to 383 s each on 16 vCPUs (AMD EPYC).", "r²SCAN+rVV10 single points of a cluster lifted off its slab, with the search for lower states, in the DFT code, 2 runs (3 atoms): 194 to 367 s each on 8 vCPUs (AMD EPYC 9755, Intel Xeon)."]}